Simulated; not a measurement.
{"formula": "Ti3Al4C6", "space_group": "R-3m", "property": "Bader charges", "method": {"name": "r²SCAN, with Bader's analysis of the density", "program": "our DFT code", "known_error": "In our tests on over 100 crystals, our DFT code's and VASP's mean charges of an element differed by 0.01 e in the median, and by about 0.3 e at most, in perchlorates, where our DFT code's match a calculation with all the electrons."}, "notes": ["Sites are numbered by element in the order of the structure's list, and are given only where an element's atoms differ by 0.05 e or more.", "A Bader charge is not an oxidation state: in a salt it's usually smaller, and in an alloy it also counts how the atoms share the space.", "Our own script averages the atoms' charges, and gives any maximum of the density on a bond between two like atoms of a non-metal or metalloid to those atoms.", "Electrons between the atoms, as in an electride, count as an atom's unless the density has a maximum there."], "structure": {"cell": {"a": 3.214, "c": 47.064}, "sites": [["Ti", "3a", 0, 0, 0], ["Ti", "6c", 0, 0, 0.385], ["Al", "6c", 0, 0, 0.1469], ["Al", "6c", 0, 0, 0.2351], ["C", "6c", 0, 0, 0.0789], ["C", "6c", 0, 0, 0.1939], ["C", "6c", 0, 0, 0.3073]], "relaxed_in": "r²SCAN", "starting_structure": "a guess, made by putting other elements into another crystal's structure, and relaxing or resizing it with learned potentials"}, "values": {"mean_charges_e": {"Ti": 1.81, "Al": 2.39, "C": -2.5}, "charges_of_unlike_sites_e": {"C1": -2.56, "C2": -3.1, "C3": -1.83}, "mean_basin_volumes_Å3": {"Ti": 8.2, "Al": 4.1, "C": 16.6}}, "ground_state": {"method": "r²SCAN", "program": "our DFT code", "energy_above_hull_meV_per_atom": 75, "magnetic_order": "none"}, "run_times": {"this_property": ["Our DFT code, r²SCAN single point with Bader charges (13 atoms, 675 k-points): 26 s on 4 vCPUs (AMD EPYC)."]}}